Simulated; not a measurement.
{"formula": "MgPt2Al9", "space_group": "I4_1/amd", "property": "Bader charges", "method": {"name": "r²SCAN, with Bader's analysis of the density", "program": "our DFT code", "known_error": "In our tests on over 100 crystals, our DFT code's and VASP's mean charges of an element differed by 0.01 e in the median, and by about 0.3 e at most, in perchlorates, where our DFT code's match a calculation with all the electrons."}, "notes": ["Sites are numbered by element in the order of the structure's list, and are given only where an element's atoms differ by 0.05 e or more.", "A Bader charge is not an oxidation state: in a salt it's usually smaller, and in an alloy it also counts how the atoms share the space.", "Our own script averages the atoms' charges, and gives any maximum of the density on a bond between two like atoms of a non-metal or metalloid to those atoms.", "Electrons between the atoms, as in an electride, count as an atom's unless the density has a maximum there.", "The values leave out spin–orbit coupling."], "values": {"mean_charges_e": {"Mg": 1.47, "Pt": -4.59, "Al": 0.86}, "charges_of_unlike_sites_e": {"Al1": 1.23, "Al2": 0.81}, "mean_basin_volumes_Å3": {"Mg": 8.6, "Pt": 36.7, "Al": 13.1}}, "structure": {"origin_choice": 2, "cell": {"a": 10.917, "c": 6.704}, "sites": [["Mg", "4a", 0, 0.75, 0.125], ["Pt", "8d", 0, 0, 0.5], ["Al", "4b", 0, 0.25, 0.375], ["Al", "32i", 0.1205, 0.0571, 0.1734]], "relaxed_in": "r²SCAN", "starting_structure": "a guess, made by putting other elements into a known structure and scaling its cell"}, "ground_state": {"method": "r²SCAN", "program": "our DFT code", "energy_above_hull_meV_per_atom": 114, "magnetic_order": "none"}, "run_times": {"this_property": ["Our DFT code, r²SCAN single point with Bader charges (24 atoms, 256 k-points): 33 s on 16 vCPUs (AMD EPYC)."]}}